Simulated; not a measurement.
{"series": "Sn clusters on W(110)", "what_changes": "the number of atoms", "about": "These values are gathered from the members' own records, and the series may have further members that aren't given here. A pair of members is compared in the methods that have both. The methods disagree on it if two put it in opposite orders, each by more than any stated margin, and it's otherwise too close to tell if one is within that margin. Signs are counted likewise. A percentage is null where the mean size is within the margin. Agreement between methods doesn't show that they're right.", "quantities": [{"quantity": "binding of the last atom, against a lone adatom, in eV", "methods_and_checks": ["Slab DFT in our DFT code, on the lowest flat and heaped clusters that a search with learned potentials and DFT found. Each semilocal method relaxed those, and any hybrid's or VASP's values are single points. A positive binding is a gain. One that breaks or much stretches a bond of the slab counts as reacted, and is used only where no other was found, or where most clusters react. A cluster is heaped if an atom sits on top of others, or stands over 1.2 Å above one and clearly further from the slab, so an upright one counts. Any other is called flat, and can be tilted, puckered or even three-dimensional. Either may be a saddle. This method missed our own marks against measurements. In r²SCAN+rVV10, dimers' binding on metals had a median error of 47% (0.09 eV; always guessing the measured median gives 34%), too strong in 6 of 14, with the right sign in 10 of 11 changes over 0.1 eV. Lone atoms' binding, nearly all on metals, had a median error of 26% (0.53 eV; always guessing the measured median gives 15%), too strong in 21 of 26, with the right sign in 48 of 62 changes over 0.1 eV. Whether the flat cluster of six is the lower gave the observed wetting in 50 of 59 pairs, and wrongly said 'wets' in 9 and 'does not wet' in 0, while guessing that metals alone are wetted gets 50. No nitride, silica or passivated face was among these. The search can miss a form's lowest cluster, and the slab, its mesh or a sheet's cell can be too small. A search of twice the effort from another seed, on 25 random pairs whose surface mostly stays intact, ended over 0.1 eV lower for 8 of 129 structures and as much higher for 1 (by at most 1.2 eV, or 11% of that one's binding against free atoms). It found 6 forms that the first hadn't, and missed 3. With a denser mesh (and a metal one layer thicker) or a wider sheet, the binding per atom of 12 clusters of four against free atoms moved by at most 0.09 eV (2%). Heaped less flat moved by at most 0.11 eV (10% of its mean size), but for one case whose new search missed the lowest heap, by 2.0 eV."], "members": [{"member": "2 atoms", "note": "Its own record lists doubts.", "r²SCAN+rVV10": 0.24, "RPBE": 0.2, "PBEsol": 0.27}, {"member": "3 atoms", "note": "Its own record lists doubts.", "r²SCAN+rVV10": 0.18, "RPBE": 0.15, "PBEsol": 0.2}, {"member": "4 atoms", "note": "Its own record lists doubts.", "r²SCAN+rVV10": 0.21, "RPBE": 0.16, "PBEsol": 0.22}, {"member": "5 atoms", "note": "Its own record lists doubts.", "r²SCAN+rVV10": 0.01, "RPBE": 0.0, "PBEsol": 0.1}, {"member": "6 atoms", "note": "Its own record lists doubts.", "r²SCAN+rVV10": 0.08, "RPBE": 0.02, "PBEsol": 0.09}], "agreement": {"margin": 0.05, "all methods": {"on_each_member's_sign": {"agree": 3, "disagree": 0, "too_close_to_tell": 2}, "on_each_pair's_order": {"agree": 6, "disagree": 0, "too_close_to_tell": 4}}, "RPBE against r²SCAN+rVV10": {"on_each_member's_sign": {"agree": 3, "disagree": 0, "too_close_to_tell": 2}, "on_each_pair's_order": {"agree": 6, "disagree": 0, "too_close_to_tell": 4}, "mean_difference": -0.038, "mean_absolute_difference_as_percent_of_the_mean_size": 26.4, "mean_absolute_difference_in_changes_between_members_as_percent_of_their_mean_size": 20.3}, "PBEsol against r²SCAN+rVV10": {"on_each_member's_sign": {"agree": 4, "disagree": 0, "too_close_to_tell": 1}, "on_each_pair's_order": {"agree": 7, "disagree": 0, "too_close_to_tell": 3}, "mean_difference": 0.032, "mean_absolute_difference_as_percent_of_the_mean_size": 22.2, "mean_absolute_difference_in_changes_between_members_as_percent_of_their_mean_size": 30.5}}}, {"quantity": "heaped less flat, for the whole cluster (positive if flat is lower), in eV", "methods_and_checks": ["Slab DFT in our DFT code, on the lowest flat and heaped clusters that a search with learned potentials and DFT found. Each semilocal method relaxed those, and any hybrid's or VASP's values are single points. A positive binding is a gain. One that breaks or much stretches a bond of the slab counts as reacted, and is used only where no other was found, or where most clusters react. A cluster is heaped if an atom sits on top of others, or stands over 1.2 Å above one and clearly further from the slab, so an upright one counts. Any other is called flat, and can be tilted, puckered or even three-dimensional. Either may be a saddle. This method missed our own marks against measurements. In r²SCAN+rVV10, dimers' binding on metals had a median error of 47% (0.09 eV; always guessing the measured median gives 34%), too strong in 6 of 14, with the right sign in 10 of 11 changes over 0.1 eV. Lone atoms' binding, nearly all on metals, had a median error of 26% (0.53 eV; always guessing the measured median gives 15%), too strong in 21 of 26, with the right sign in 48 of 62 changes over 0.1 eV. Whether the flat cluster of six is the lower gave the observed wetting in 50 of 59 pairs, and wrongly said 'wets' in 9 and 'does not wet' in 0, while guessing that metals alone are wetted gets 50. No nitride, silica or passivated face was among these. The search can miss a form's lowest cluster, and the slab, its mesh or a sheet's cell can be too small. A search of twice the effort from another seed, on 25 random pairs whose surface mostly stays intact, ended over 0.1 eV lower for 8 of 129 structures and as much higher for 1 (by at most 1.2 eV, or 11% of that one's binding against free atoms). It found 6 forms that the first hadn't, and missed 3. With a denser mesh (and a metal one layer thicker) or a wider sheet, the binding per atom of 12 clusters of four against free atoms moved by at most 0.09 eV (2%). Heaped less flat moved by at most 0.11 eV (10% of its mean size), but for one case whose new search missed the lowest heap, by 2.0 eV."], "members": [{"member": "4 atoms", "note": "Its own record lists doubts.", "r²SCAN+rVV10": 1.67, "RPBE": 1.43, "PBEsol": 1.56}, {"member": "5 atoms", "note": "Its own record lists doubts.", "r²SCAN+rVV10": 1.41, "RPBE": 1.2, "PBEsol": 1.34}, {"member": "6 atoms", "note": "Its own record lists doubts.", "r²SCAN+rVV10": 1.41, "RPBE": 1.19, "PBEsol": 1.34}], "agreement": {"margin": 0.05, "all methods": {"on_each_member's_sign": {"agree": 3, "disagree": 0}, "on_each_pair's_order": {"agree": 2, "disagree": 0, "too_close_to_tell": 1}}, "RPBE against r²SCAN+rVV10": {"on_each_member's_sign": {"agree": 3, "disagree": 0}, "on_each_pair's_order": {"agree": 2, "disagree": 0, "too_close_to_tell": 1}, "mean_difference": -0.223, "mean_absolute_difference_as_percent_of_the_mean_size": 14.9, "mean_absolute_difference_in_changes_between_members_as_percent_of_their_mean_size": 11.5}, "PBEsol against r²SCAN+rVV10": {"on_each_member's_sign": {"agree": 3, "disagree": 0}, "on_each_pair's_order": {"agree": 2, "disagree": 0, "too_close_to_tell": 1}, "mean_difference": -0.0833, "mean_absolute_difference_as_percent_of_the_mean_size": 5.6, "mean_absolute_difference_in_changes_between_members_as_percent_of_their_mean_size": 15.4}}}]}